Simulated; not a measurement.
{"formula": "Zr3Mn2In", "space_group": "P4/mmm", "property": "altermagnetism and spin splitting", "method": {"name": "r²SCAN", "program": "dft", "known_error": "Its classing of a given order agreed with a second analysis for all 137 antiferromagnets in our tests, so it is as sure as the calculated order and structure."}, "notes": ["The remaining notes are on the crystal's structure and ground state.", "r²SCAN can give a metal moments that are too large, or that the real one lacks, and can choose the wrong order.", "r²SCAN's large moments on Mn made several metals' volumes over 5% too large in our tests."], "caution": "The crystal's structure or ground state is in some doubt; see the notes after the results.", "structure": {"cell": {"a": 3.12, "c": 12.388}, "sites": [["Zr", "1a", 0, 0, 0], ["Zr", "2g", 0, 0, 0.3161], ["Mn", "2h", 0.5, 0.5, 0.1599], ["In", "1d", 0.5, 0.5, 0.5]], "relaxed_in": "r²SCAN", "starting_structure": "a guess, made by putting other elements into a known structure and scaling its cell"}, "values": {"is_altermagnet": false, "largest_spin_moment_within_a_sphere_μB": 3.77}, "ground_state": {"method": "r²SCAN", "program": "dft", "energy_above_hull_meV_per_atom": 106, "magnetic_order": "antiferromagnetic"}, "notes_on_the_results": {"notes": ["In the calculated order, spins are parallel out to 8.02 Å, and opposed in all of the Mn–Mn pairs at 8.43 Å and in none at 8.83 Å. The real crystal's pattern can be another.", "It isn't an altermagnet, since a translation takes one spin's atoms to the other's, which makes the two spins' bands the same at every k-point. None of the orders that were searched is one.", "The remaining notes are on the crystal's structure and ground state.", "The crystal's relaxation moved far from the starting structure."]}}